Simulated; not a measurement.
{"material": "Cc Cu₂SnS₃(010) on F-43m AlSb(110)", "family": "junctions of semiconductors and insulators", "design": {"substrate": "AlSb", "film": "Cu2SnS3", "fit": 1}, "method": "One abrupt interface between two stoichiometric slabs in vacuum, at 0 K, with the film strained to the substrate. Indices are on the axes of each space group's standard setting. Each crystal was relaxed beforehand in r²SCAN+rVV10 in VASP. The learned potential PET-MAD ranked its faces and endings, and with D3 chose the arrangement, and but for magnetic metals and some other magnets set the film's thinning and inner displacements and each slab's far face, which DFT holds as they are. r²SCAN+rVV10 in our DFT code (PAW, 480 eV, dipole correction) relaxed up to 6 Å on each side of the interface, and the same atoms of each slab alone, for up to three pairs of endings. The values are those of the pair with the highest work of separation less the cost of its two cuts, which is the potential's less what the bare slabs gain in DFT. Band edges are those of the unstrained bulk crystals in HSE06, plus any spin–orbit shift from r²SCAN in VASP, lined up by the atoms' potentials in each slab's middle, and followed to the interface along any field there.", "check_against_measurements": {"summary": "The valence offsets were compared with published measurements on 103 pairs, whatever face was measured, and the conduction offsets on 40, many of them derived from measured gaps. They were 0.91 and 0.93 eV off (root mean square). Half of the valence offsets were within 0.38 eV, but 19 missed by over 1 eV, and the worst by 3.9 eV. Sorted afterwards, those with a face that is said to be made neutral by a partly filled plane, or with a warning of a field, did no better than predicting no change, and those with a gap of over 6 eV were about 1.2 eV off. The work and the dipole are unchecked. About a fifth of the library was added after this comparison: most of its magnets, ordered alloys and semimetals, every crystal of over 24 atoms, and those with Pr, Nd or a noble gas.", "properties": {"valence offset": {"bar": "missed, with a mean error in a change of 0.92 eV, against a bar of 0.35 and 1.76 for predicting no change", "least_change_taken_as_resolved": "0.95 eV"}, "conduction offset": {"bar": "missed, with a mean error in a change of 0.70 eV, against a bar of 0.35 and 1.42 for predicting no change", "least_change_taken_as_resolved": "0.95 eV"}}}, "known_limit": "Our DFT code often warns that a k-mesh, which is shifted off Γ, lacks the crystal's symmetry. For 107 bulk crystals with that warning, the HSE06 gaps were within 0.1 eV of VASP's. Its effect on the slabs is untested.", "warnings": ["Nothing tests how far the two crystals would react in time, or whether this interface could be grown. Other faces, endings or oxygen contents can give very different values."], "caution": "Some of these results are doubtful; see the notes after them.", "substrate": {"formula": "AlSb", "space_group": "F-43m", "lattice_lengths_A": [6.165, 6.165, 6.165], "face": "(110)", "cells_in_the_ending": 1, "outer_planes_before_relaxing": "AlSb, AlSb at 2.2 Å", "on_the_relaxed_bare_face": "each element's outermost atom lies at a depth of 0.0 Å for Sb and 0.8 Å for Al", "hse06_gap_eV": 1.55, "r2scan_rvv10_gap_without_spin_orbit_coupling_eV": 1.45, "spin_orbit_coupling_included": true, "bare_ionisation_energy_eV": 5.07, "bare_electron_affinity_eV": 3.51}, "film": {"formula": "Cu2SnS3", "space_group": "Cc", "lattice_lengths_A": [6.613, 11.466, 6.634], "face": "(010)", "cells_in_the_ending": 1, "outer_planes_before_relaxing": "CuSnS₂, Cu₂S₂ at 1.9 Å", "on_the_relaxed_bare_face": "each element's outermost atom lies at a depth of 0.0 Å for S, 0.8 Å for Cu and 0.8 Å for Sn", "note": "The lattice lengths are the unstrained crystal's, and the bare levels the strained film's.", "hse06_gap_eV": 0.6, "r2scan_rvv10_gap_without_spin_orbit_coupling_eV": 0.04, "spin_orbit_coupling_included": true, "bare_ionisation_energy_eV": 5.63, "bare_electron_affinity_eV": 5.03}, "fit": "2 cells of Cu₂SnS₃(010) on 3 of AlSb(110), with [101] along [1-1-2], in 80.6 Å² and 162 atoms; the film is strained by −1.0% and −1.4% in the plane and +1.2% along its normal", "values": {"valence_offset_eV": 0.17, "conduction_offset_eV": -0.78, "work_of_separation_J_per_m2": 0.99, "shortest_distance_across_A": 2.24, "interface_dipole_eV": 0.74, "alignment": "straddling (type I), with the lower conduction edge in Cu₂SnS₃ and the higher valence edge in Cu₂SnS₃"}, "standard_errors": {}, "definitions": {"valence_offset_eV": "The film's valence edge less the substrate's.", "conduction_offset_eV": "The film's conduction edge less the substrate's.", "work_of_separation_J_per_m2": "The energy to part the interface into two relaxed slabs, with the film still strained.", "shortest_distance_across_A": "The shortest distance between an atom of the substrate and one of the film.", "interface_dipole_eV": "How far joining raises the film's levels against the substrate's, from where a common vacuum level puts them."}, "search": ["the learned potential PET-MAD, with D3's dispersion, relaxed 64 placings of 2 pairs of endings, and has a work of separation of 1.02 J/m² for this one", "AlSb ends, before relaxing and in one cell of its face, in AlSb, AlSb at 2.2 Å", "Cu₂SnS₃ ends, before relaxing and in one cell of its face, in CuSnS₂, Cu₂S₂ at 1.9 Å"], "other_endings": ["in the same DFT with Cu₂SnS₃ ending in CuS, CuSnS₂ at 2.0 Å (the cut goes through a plane of Cu₂S₂, and leaves it partly filled, with CuS), which ranks 0.27 J/m² behind: valence offset −0.79 eV, conduction offset −1.74 eV, dipole −0.07 eV and work of separation 0.79 J/m², with a bare ionisation energy of 5.79 eV for Cu₂SnS₃ and S–Al nearest across (its joined cell's furthest atom, of S, moved 0.91 Å; less sure, for charge in r²SCAN's own bands)"], "bonding": "shortest distance across 2.24 Å (S–Al, the film's atom first); contacts within 1.17 times their covalent radii and 0.7 Å of both atoms' shortest: S–Al 2.5 per nm² at 2.24–2.33 Å, S–Sb 2.5 per nm² at 2.51–2.56 Å, Cu–Sb 1.2 per nm² at 2.65 Å, Sn–Al 1.2 per nm² at 2.71 Å, Cu–Al 2.5 per nm² at 2.77–2.87 Å", "structure": {"cell_A": [[4.359, 6.165, 0.0], [-8.719, 6.165, 0.0], [0.0, 0.0, 60.48]], "symbols": "Al Sb Al Sb Al Sb Al Sb Al Sb Al Sb Al Sb Al Sb Al Sb Al Sb Al Sb Al Sb Al Sb Al Sb Al Sb Al Sb Al Sb Al Sb Al Sb Al Sb Al Sb Al Sb Al Sb Al Sb Al Sb Al Sb Al Sb Al Sb Al Sb Al Sb Al Sb Al Sb Al Sb Cu S S Sn S Cu Cu S Sn S S Cu Cu S S Sn S Cu Cu S Sn S S Cu Cu S S Sn S Cu Cu S Sn S S Cu Cu S S Sn S Cu Cu S Sn S S Cu Cu S S Sn S Cu Cu S Sn S S Cu Cu S S Sn S Cu Cu S Sn S S Cu Cu S S Sn S Cu Cu S Sn S S Cu Cu S S Sn S Cu Cu S Sn S S Cu", "substrate_atoms": 66, "positions_from_the_learned_potential_A": [[-4.37, 6.65, 8.28], [-2.18, 7.9, 7.47], [-2.18, 9.22, 9.79], [-4.36, 10.77, 9.93], [-4.36, 6.19, 12.09], [-2.18, 7.74, 12.05], [-2.18, 9.25, 14.25], [-4.36, 10.79, 14.25], [-4.36, 6.17, 16.43], [-2.18, 7.71, 16.43], [-2.18, 9.25, 18.61], [-4.36, 10.79, 18.61], [-4.36, 6.17, 20.79], [-2.18, 7.71, 20.79], [-2.18, 9.25, 22.97], [-4.36, 10.79, 22.97], [-4.38, 6.11, 25.19], [-2.2, 7.65, 25.14], [-2.18, 9.14, 27.32], [-4.3, 10.71, 27.13], [-4.71, 6.15, 29.48], [-2.29, 7.46, 29.46], [-0.01, 0.49, 8.28], [-6.54, 7.9, 7.47], [-6.54, 9.22, 9.79], [0.0, 4.61, 9.93], [-0.0, 0.02, 12.09], [-6.54, 7.74, 12.05], [-6.54, 9.25, 14.25], [0.0, 4.62, 14.25], [0.0, 0.0, 16.43], [-6.54, 7.71, 16.43], [-6.54, 9.25, 18.61], [0.0, 4.62, 18.61], [-8.72, 6.17, 20.79], [-6.54, 7.71, 20.79], [2.18, 3.08, 22.97], [0.0, 4.62, 22.97], [-8.69, 6.2, 25.08], [-6.52, 7.71, 25.13], [2.18, 3.13, 27.26], [0.04, 4.74, 27.34], [-8.4, 6.21, 29.11], [-6.55, 8.02, 29.51], [-0.01, 6.65, 8.28], [-2.18, 1.73, 7.47], [-2.18, 3.06, 9.79], [-4.36, 4.61, 9.93], [-0.0, 6.19, 12.09], [-2.18, 1.57, 12.05], [-2.18, 3.08, 14.25], [-4.36, 4.62, 14.25], [0.0, 6.17, 16.43], [-2.18, 1.54, 16.43], [-2.18, 3.08, 18.61], [-4.36, 4.62, 18.61], [0.0, 6.17, 20.79], [-2.18, 1.54, 20.79], [-2.18, 3.08, 22.97], [-4.36, 4.62, 22.97], [0.02, 6.2, 25.12], [-2.15, 1.58, 25.2], [-2.11, 3.2, 27.35], [-4.39, 4.53, 27.39], [0.17, 6.17, 29.61], [-1.95, 1.4, 29.33], [-4.17, 4.22, 52.22], [0.0, 8.31, 52.94], [-2.29, 5.08, 53.01], [-2.0, 7.28, 52.22], [0.89, 5.31, 50.97], [-5.62, 7.62, 50.96], [-3.51, 10.78, 50.98], [-3.48, 8.44, 50.74], [-4.44, 4.59, 49.04], [-0.17, 8.27, 49.0], [-2.16, 5.29, 48.94], [-2.38, 7.57, 48.93], [-3.45, 10.65, 47.02], [-3.25, 8.38, 46.97], [0.92, 5.18, 46.92], [-5.52, 7.66, 46.88], [-2.35, 5.31, 45.19], [-2.28, 7.58, 45.07], [2.08, 4.5, 45.05], [-0.17, 8.4, 44.93], [-1.16, 4.58, 43.25], [-3.44, 8.26, 43.2], [1.11, 5.3, 43.14], [0.91, 7.57, 43.1], [-4.54, 4.49, 41.22], [0.02, 8.38, 41.17], [-2.35, 5.18, 41.12], [-2.25, 7.66, 41.08], [0.92, 5.31, 39.39], [-5.55, 7.58, 39.27], [-3.37, 10.66, 39.25], [-3.44, 8.4, 39.13], [-4.43, 4.58, 37.45], [-0.17, 8.26, 37.4], [-2.16, 5.3, 37.34], [-2.36, 7.57, 37.3], [-3.48, 10.66, 35.39], [-3.28, 8.4, 35.42], [0.94, 5.18, 35.3], [-5.54, 7.67, 35.28], [-2.34, 5.29, 33.69], [-2.37, 7.52, 33.55], [2.04, 4.59, 33.32], [-0.27, 8.37, 33.46], [-1.97, 4.45, 31.4], [-3.2, 8.44, 31.63], [0.62, 4.96, 31.47], [1.0, 7.0, 32.24], [2.37, 4.22, 52.22], [-6.54, 8.31, 52.94], [-4.47, 11.24, 53.01], [0.18, 1.12, 52.22], [-5.65, 5.31, 50.97], [0.92, 7.62, 50.96], [-1.33, 4.61, 50.98], [-1.3, 2.28, 50.74], [2.1, 4.59, 49.04], [-6.71, 8.27, 49.0], [-4.33, 11.46, 48.94], [-0.2, 1.41, 48.93], [-1.27, 4.49, 47.02], [-1.07, 2.22, 46.97], [-5.62, 5.18, 46.92], [1.02, 7.66, 46.88], [-4.53, 11.48, 45.19], [-0.1, 1.41, 45.07], [-4.46, 4.5, 45.05], [-6.71, 8.4, 44.93], [-3.34, 10.75, 43.25], [-1.26, 2.1, 43.2], [-5.43, 5.3, 43.14], [-5.63, 7.57, 43.1], [2.0, 4.49, 41.22], [-6.52, 8.38, 41.17], [-4.53, 11.34, 41.12], [-0.07, 1.5, 41.08], [-5.62, 5.31, 39.39], [0.99, 7.58, 39.27], [-1.19, 4.5, 39.25], [-1.26, 2.23, 39.13], [2.1, 4.58, 37.45], [-6.71, 8.26, 37.4], [-4.34, 11.46, 37.34], [-0.18, 1.4, 37.3], [-1.22, 4.45, 35.45], [-1.02, 2.2, 35.36], [-5.66, 5.19, 35.33], [1.05, 7.66, 35.32], [-4.51, 11.39, 33.5], [-0.05, 1.31, 33.52], [-4.41, 4.45, 33.54], [-6.72, 8.43, 33.32], [-3.46, 10.95, 31.34], [-1.45, 1.97, 31.75], [-5.32, 5.25, 31.56], [-5.31, 7.59, 31.79]], "relaxed_positions_A": [[-4.37, 6.65, 8.28], [-2.18, 7.9, 7.47], [-2.18, 9.22, 9.79], [-4.36, 10.77, 9.93], [-4.36, 6.19, 12.09], [-2.18, 7.74, 12.05], [-2.18, 9.25, 14.25], [-4.36, 10.79, 14.25], [-4.36, 6.17, 16.43], [-2.18, 7.71, 16.43], [-2.18, 9.25, 18.61], [-4.36, 10.79, 18.61], [-4.36, 6.17, 20.79], [-2.18, 7.71, 20.79], [-2.18, 9.25, 22.97], [-4.36, 10.79, 22.97], [-4.38, 6.12, 25.19], [-2.19, 7.65, 25.12], [-2.17, 9.16, 27.31], [-4.3, 10.71, 27.13], [-4.69, 6.16, 29.5], [-2.29, 7.47, 29.45], [-0.01, 0.49, 8.28], [-6.54, 7.9, 7.47], [-6.54, 9.22, 9.79], [0.0, 4.61, 9.93], [-0.0, 0.02, 12.09], [-6.54, 7.74, 12.05], [-6.54, 9.25, 14.25], [0.0, 4.62, 14.25], [0.0, 0.0, 16.43], [-6.54, 7.71, 16.43], [-6.54, 9.25, 18.61], [0.0, 4.62, 18.61], [-8.72, 6.17, 20.79], [-6.54, 7.71, 20.79], [2.18, 3.08, 22.97], [0.0, 4.62, 22.97], [-8.7, 6.2, 25.08], [-6.52, 7.72, 25.12], [2.17, 3.12, 27.26], [0.04, 4.75, 27.35], [-8.41, 6.2, 29.14], [-6.58, 8.03, 29.53], [-0.01, 6.65, 8.28], [-2.18, 1.73, 7.47], [-2.18, 3.06, 9.79], [-4.36, 4.61, 9.93], [-0.0, 6.19, 12.09], [-2.18, 1.57, 12.05], [-2.18, 3.08, 14.25], [-4.36, 4.62, 14.25], [0.0, 6.17, 16.43], [-2.18, 1.54, 16.43], [-2.18, 3.08, 18.61], [-4.36, 4.62, 18.61], [0.0, 6.17, 20.79], [-2.18, 1.54, 20.79], [-2.18, 3.08, 22.97], [-4.36, 4.62, 22.97], [0.03, 6.2, 25.13], [-2.15, 1.59, 25.2], [-2.11, 3.21, 27.36], [-4.39, 4.57, 27.38], [0.16, 6.18, 29.65], [-1.95, 1.38, 29.32], [-4.18, 4.22, 52.25], [-0.0, 8.31, 52.96], [-2.3, 5.07, 53.04], [-2.01, 7.28, 52.25], [0.88, 5.31, 51.0], [-5.63, 7.62, 50.98], [-3.52, 10.77, 51.01], [-3.49, 8.44, 50.76], [-4.45, 4.59, 49.06], [-0.18, 8.26, 49.02], [-2.16, 5.29, 48.97], [-2.39, 7.57, 48.95], [-3.46, 10.65, 47.04], [-3.25, 8.38, 47.0], [0.91, 5.17, 46.94], [-5.53, 7.66, 46.9], [-2.36, 5.31, 45.22], [-2.29, 7.58, 45.1], [2.07, 4.49, 45.07], [-0.18, 8.39, 44.95], [-1.17, 4.58, 43.27], [-3.45, 8.26, 43.23], [1.1, 5.29, 43.17], [0.9, 7.56, 43.12], [-4.55, 4.48, 41.24], [0.01, 8.38, 41.2], [-2.36, 5.17, 41.14], [-2.26, 7.66, 41.1], [0.91, 5.31, 39.42], [-5.56, 7.58, 39.3], [-3.38, 10.66, 39.27], [-3.45, 8.39, 39.15], [-4.44, 4.58, 37.47], [-0.18, 8.26, 37.43], [-2.17, 5.29, 37.37], [-2.37, 7.56, 37.32], [-3.48, 10.66, 35.42], [-3.28, 8.4, 35.44], [0.93, 5.18, 35.32], [-5.55, 7.67, 35.3], [-2.34, 5.29, 33.68], [-2.4, 7.54, 33.56], [2.02, 4.57, 33.36], [-0.27, 8.35, 33.47], [-2.0, 4.44, 31.41], [-3.21, 8.44, 31.64], [0.62, 4.94, 31.47], [1.01, 6.98, 32.26], [2.36, 4.22, 52.25], [-6.54, 8.31, 52.96], [-4.48, 11.24, 53.04], [0.17, 1.12, 52.25], [-5.66, 5.31, 51.0], [0.91, 7.62, 50.98], [-1.34, 4.61, 51.01], [-1.31, 2.27, 50.76], [2.09, 4.59, 49.06], [-6.72, 8.26, 49.02], [-4.34, 11.45, 48.97], [-0.21, 1.4, 48.95], [-1.28, 4.48, 47.04], [-1.07, 2.21, 47.0], [-5.63, 5.17, 46.94], [1.01, 7.66, 46.9], [-4.54, 11.47, 45.22], [-0.11, 1.41, 45.1], [-4.47, 4.49, 45.07], [-6.72, 8.39, 44.95], [-3.35, 10.74, 43.27], [-1.27, 2.09, 43.23], [-5.44, 5.29, 43.17], [-5.64, 7.56, 43.12], [1.99, 4.48, 41.24], [-6.52, 8.38, 41.2], [-4.54, 11.34, 41.14], [-0.08, 1.49, 41.1], [-5.63, 5.31, 39.42], [0.98, 7.58, 39.3], [-1.2, 4.49, 39.27], [-1.27, 2.23, 39.15], [2.1, 4.58, 37.47], [-6.72, 8.26, 37.43], [-4.35, 11.46, 37.37], [-0.19, 1.4, 37.32], [-1.22, 4.46, 35.46], [-1.01, 2.21, 35.37], [-5.67, 5.18, 35.34], [1.05, 7.67, 35.34], [-4.52, 11.37, 33.52], [-0.06, 1.31, 33.51], [-4.41, 4.44, 33.55], [-6.72, 8.42, 33.33], [-3.47, 10.94, 31.38], [-1.44, 1.94, 31.71], [-5.32, 5.24, 31.55], [-5.31, 7.58, 31.81]], "largest_force_eV_per_A": 0.029}, "notes_on_the_results": {"warnings": ["r²SCAN all but closes Cu₂SnS₃'s gap, so its edges are less sure."]}, "run_times": ["structure search with the learned potential PET-MAD and D3 (162 atoms): 360 s on 16 vCPUs (AMD EPYC).", "r²SCAN+rVV10 potentials and edges of a bulk crystal in our DFT code, 2 runs (2 to 12 atoms): 8 to 27 s each on 16 vCPUs (AMD EPYC, Intel Xeon).", "HSE06 band edges of a bulk crystal in our DFT code, 2 runs (2 to 12 atoms): 15 to 27 s each on 16 vCPUs (AMD EPYC).", "r²SCAN+rVV10 relaxation of a slab in our DFT code, 5 runs (66 to 162 atoms): 153 to 499 s each on 16 vCPUs (Intel Xeon).", "r²SCAN+rVV10 single point of a slab in our DFT code, 5 runs (66 to 162 atoms): 55 to 381 s each on 16 vCPUs (Intel Xeon)."]}